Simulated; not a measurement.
{"formula": "GeIrS", "space_group": "P2_1/c", "property": "orbital make-up of the electronic states", "method": {"name": "r²SCAN, with Löwdin's projections of the states", "program": "our DFT code", "known_error": "In our tests on 61 crystals, our DFT code and VASP agreed within 0.05 eV on a centre and 1 point on a share nine times in ten, but another choice of orbitals often changes a share by 10 to 60% of itself, and typically moves a centre by 0.1 eV, or by 0.3 for an early metal's d and 0.7 for a metal's p."}, "notes": ["Our DFT code projects the states on free atoms' orbitals, made orthogonal by Löwdin's method, and our own script averages over energy, so counts and shares are approximate.", "A shell's centre is the mean energy of the middle 80% of its filled states, over all its element's atoms, and its marks are the means around their 10% and 90% points. Its count includes its share of the bonds, so a formally empty shell has one too.", "Energies are from the valence-band top, and states are counted down to −12 eV, or −17 for Ge 4s, Ge 4p and S 3p. A shell may have gaps between its marks, so its centre is a mean and needn't be a level. Weight in a distant band can pull a mark far out, and the centre too.", "The shares of the highest filled and the lowest empty state are means over any states that are degenerate with them. Those within 0.3 eV can differ, since a flatter band nearby can outweigh that state.", "The rest of the states lies in shells that aren't named, such as most elements' outer s, or in no orbital, as between the atoms. Most metals' empty p shells aren't projected on, so their neighbours' counts and shares take in part of that weight.", "These states are calculated without spin–orbit coupling, which would split Ir 5d."], "values": {"filled_shells": {"Ge 4s": {"electrons_per_atom": 1.5, "centre_eV": -8.58, "lower_mark_eV": -11.0, "upper_mark_eV": -3.7}, "Ge 4p": {"electrons_per_atom": 2.5, "centre_eV": -3.73, "lower_mark_eV": null, "upper_mark_eV": -1.0}, "Ir 5d": {"electrons_per_atom": 7.9, "centre_eV": -2.99, "lower_mark_eV": -6.0, "upper_mark_eV": -1.2}, "S 3p": {"electrons_per_atom": 4.4, "centre_eV": -4.43, "lower_mark_eV": -7.3, "upper_mark_eV": -1.2}}, "shares_within_0.3_eV_of_the_valence_band_top_percent": {"Ir 5d": 39, "S 3p": 28, "Ge 4p": 27, "Ge 4s": 1, "the rest": 6}, "shares_within_0.3_eV_of_the_conduction_band_bottom_percent": {"Ir 5d": 49, "Ge 4p": 18, "S 3p": 17, "Ge 4s": 5, "the rest": 11}, "shares_of_the_highest_filled_state_percent": {"Ir 5d": 40, "S 3p": 29, "Ge 4p": 26, "Ge 4s": 1, "the rest": 5}, "shares_of_the_lowest_empty_state_percent": {"Ir 5d": 51, "Ge 4p": 15, "S 3p": 15, "Ge 4s": 6, "the rest": 13}}, "structure": {"cell": {"a": 5.955, "b": 5.985, "c": 6.099, "beta": 112.92}, "sites": [["Ge", "4e", 0.1631, 0.1347, 0.3194], ["Ir", "4e", 0.2376, 0.5028, 0.2111], ["S", "4e", 0.3406, 0.6169, 0.6289]], "relaxed_in": "r²SCAN", "starting_structure": "a guess, made by putting other elements into a known structure and scaling its cell"}, "ground_state": {"method": "r²SCAN", "program": "our DFT code", "energy_above_hull_meV_per_atom": 0, "magnetic_order": "none"}, "notes_on_the_results": {"notes": ["Part of Ge 4p lies far down, among the s bands, which pull its lower mark down to −9.3 eV, so that isn't given as a value.", "The remaining notes are on the crystal's structure and ground state.", "At its size, the gap in r²SCAN is typically 20 to 40% too narrow, by our tests, and can be under half the real one."]}, "run_times": {"this_property": ["Our DFT code, r²SCAN single point with density of states (12 atoms, 5×5×5 k-mesh, 10×10×10 k-mesh for the density of states): 32 s on 16 vCPUs (AMD EPYC)."]}}